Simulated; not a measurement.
{"material": "Fd-3m Ge(110) on F-43m AlP(110)", "family": "junctions of semiconductors and insulators", "design": {"substrate": "AlP", "film": "Ge", "fit": 1}, "method": "One abrupt interface between two stoichiometric slabs in vacuum, at 0 K, with the film strained to the substrate. Indices are on the axes of each space group's standard setting. Each crystal was relaxed beforehand in r²SCAN+rVV10 in VASP. The learned potential PET-MAD ranked its faces and endings, and with D3 chose the arrangement, and but for magnetic metals and some other magnets set the film's thinning and inner displacements and each slab's far face, which DFT holds as they are. r²SCAN+rVV10 in our DFT code (PAW, 480 eV, dipole correction) relaxed up to 6 Å on each side of the interface, and the same atoms of each slab alone, for up to three pairs of endings. The values are those of the pair with the highest work of separation less the cost of its two cuts, which is the potential's less what the bare slabs gain in DFT. Band edges are those of the unstrained bulk crystals in HSE06, plus any spin–orbit shift from r²SCAN in VASP, lined up by the atoms' potentials in each slab's middle, and followed to the interface along any field there.", "check_against_measurements": {"summary": "The valence offsets were compared with published measurements on 103 pairs, whatever face was measured, and the conduction offsets on 40, many of them derived from measured gaps. They were 0.91 and 0.93 eV off (root mean square). Half of the valence offsets were within 0.38 eV, but 19 missed by over 1 eV, and the worst by 3.9 eV. Sorted afterwards, those with a face that is said to be made neutral by a partly filled plane, or with a warning of a field, did no better than predicting no change, and those with a gap of over 6 eV were about 1.2 eV off. The work and the dipole are unchecked. About a fifth of the library was added after this comparison: most of its magnets, ordered alloys and semimetals, every crystal of over 24 atoms, and those with Pr, Nd or a noble gas.", "properties": {"valence offset": {"bar": "missed, with a mean error in a change of 0.92 eV, against a bar of 0.35 and 1.76 for predicting no change", "least_change_taken_as_resolved": "0.95 eV"}, "conduction offset": {"bar": "missed, with a mean error in a change of 0.70 eV, against a bar of 0.35 and 1.42 for predicting no change", "least_change_taken_as_resolved": "0.95 eV"}}}, "known_limit": "Our DFT code often warns that a k-mesh, which is shifted off Γ, lacks the crystal's symmetry. For 107 bulk crystals with that warning, the HSE06 gaps were within 0.1 eV of VASP's. Its effect on the slabs is untested.", "warnings": ["Nothing tests how far the two crystals would react in time, or whether this interface could be grown. Other faces, endings or oxygen contents can give very different values."], "caution": "Some of these results are doubtful; see the notes after them.", "substrate": {"formula": "AlP", "space_group": "F-43m", "lattice_lengths_A": [5.464, 5.464, 5.464], "face": "(110)", "cells_in_the_ending": 1, "outer_planes_before_relaxing": "AlP, AlP at 1.9 Å", "on_the_relaxed_bare_face": "each element's outermost atom lies at a depth of 0.0 Å for P and 0.6 Å for Al", "hse06_gap_eV": 2.27, "r2scan_rvv10_gap_without_spin_orbit_coupling_eV": 1.86, "spin_orbit_coupling_included": false, "bare_ionisation_energy_eV": 6.29, "bare_electron_affinity_eV": 4.02}, "film": {"formula": "Ge", "space_group": "Fd-3m", "lattice_lengths_A": [5.658, 5.658, 5.658], "face": "(110)", "cells_in_the_ending": 1, "outer_planes_before_relaxing": "Ge₂, Ge₂ at 2.0 Å", "note": "The lattice lengths are the unstrained crystal's, and the bare levels the strained film's.", "hse06_gap_eV": 0.67, "r2scan_rvv10_gap_without_spin_orbit_coupling_eV": 0.44, "spin_orbit_coupling_included": true, "bare_ionisation_energy_eV": 4.68, "bare_electron_affinity_eV": 4.01}, "fit": "1 cell of Ge(110) on 1 of AlP(110), with [1-10] along [1-10], in 21.1 Å² and 44 atoms; the film is strained by −3.4% and −3.4% in the plane and +2.6% along its normal", "values": {"valence_offset_eV": 1.96, "conduction_offset_eV": 0.36, "work_of_separation_J_per_m2": 2.26, "shortest_distance_across_A": 2.36, "interface_dipole_eV": 0.35, "alignment": "staggered (type II), with the lower conduction edge in AlP and the higher valence edge in Ge"}, "standard_errors": {}, "definitions": {"valence_offset_eV": "The film's valence edge less the substrate's.", "conduction_offset_eV": "The film's conduction edge less the substrate's.", "work_of_separation_J_per_m2": "The energy to part the interface into two relaxed slabs, with the film still strained.", "shortest_distance_across_A": "The shortest distance between an atom of the substrate and one of the film.", "interface_dipole_eV": "How far joining raises the film's levels against the substrate's, from where a common vacuum level puts them."}, "search": ["the learned potential PET-MAD, with D3's dispersion, relaxed 32 placings, and has a work of separation of 2.27 J/m² for this one", "AlP ends, before relaxing and in one cell of its face, in AlP, AlP at 1.9 Å", "Ge ends, before relaxing and in one cell of its face, in Ge₂, Ge₂ at 2.0 Å", "the far face of Ge, away from the interface, is capped with hydrogen, which the count of atoms includes"], "other_endings": [], "bonding": "shortest distance across 2.36 Å (Ge–P, the film's atom first); contacts within 1.17 times their covalent radii and 0.7 Å of both atoms' shortest: Ge–P 4.7 per nm² at 2.36 Å, Ge–Al 4.7 per nm² at 2.45 Å", "structure": {"cell_A": [[3.863, 0.0, 0.0], [0.0, 5.464, 0.0], [0.0, 0.0, 56.0]], "symbols": "Al P Al P Al P Al P Al P Al P Al P Al P Al P Al P Ge Ge Ge Ge Ge Ge Ge Ge Ge Ge Ge Ge Ge Ge Ge Ge Ge Ge Ge Ge Ge Ge H H", "substrate_atoms": 20, "positions_from_the_learned_potential_A": [[1.93, 2.33, 8.0], [3.86, 1.22, 7.39], [3.86, 0.0, 9.42], [1.93, 4.1, 9.51], [1.93, 2.72, 11.45], [0.0, 1.34, 11.41], [0.0, 0.0, 13.36], [1.93, 4.1, 13.36], [1.93, 2.73, 15.29], [0.0, 1.37, 15.29], [0.0, 0.0, 17.22], [1.93, 4.1, 17.22], [1.93, 2.73, 19.15], [0.0, 1.37, 19.15], [0.0, 5.46, 21.06], [1.93, 4.1, 21.09], [1.93, 2.72, 23.0], [3.86, 1.37, 22.99], [3.86, 0.03, 24.91], [1.93, 4.13, 24.93], [3.86, 1.6, 47.41], [1.93, 3.0, 47.41], [1.93, 4.32, 45.37], [3.86, 0.28, 45.37], [3.86, 1.59, 43.32], [1.93, 3.0, 43.32], [1.93, 4.32, 41.27], [3.86, 0.27, 41.27], [3.86, 1.58, 39.22], [1.93, 3.0, 39.22], [1.93, 4.32, 37.17], [3.86, 0.27, 37.17], [3.86, 1.58, 35.12], [1.93, 3.0, 35.12], [1.93, 4.32, 33.06], [3.86, 0.27, 33.06], [3.86, 1.59, 31.02], [1.93, 3.01, 31.0], [1.93, 4.33, 28.95], [3.86, 0.29, 28.97], [3.86, 1.5, 26.88], [1.93, 2.92, 26.95], [0.0, 0.63, 48.6], [1.93, 3.97, 48.61]], "relaxed_positions_A": [[1.93, 2.33, 8.0], [3.86, 1.22, 7.39], [3.86, 0.0, 9.42], [1.93, 4.1, 9.51], [1.93, 2.72, 11.45], [0.0, 1.34, 11.41], [0.0, 0.0, 13.36], [1.93, 4.1, 13.36], [1.93, 2.73, 15.29], [0.0, 1.37, 15.29], [0.0, 0.0, 17.22], [1.93, 4.1, 17.22], [1.93, 2.73, 19.15], [0.0, 1.37, 19.15], [-0.0, 5.46, 21.07], [1.93, 4.09, 21.09], [1.93, 2.72, 23.03], [3.86, 1.37, 22.99], [3.86, 0.03, 24.94], [1.93, 4.13, 24.94], [3.86, 1.6, 47.4], [1.93, 3.0, 47.4], [1.93, 4.31, 45.36], [3.86, 0.28, 45.36], [3.86, 1.59, 43.31], [1.93, 3.0, 43.32], [1.93, 4.31, 41.27], [3.86, 0.27, 41.27], [3.86, 1.58, 39.21], [1.93, 3.0, 39.22], [1.93, 4.31, 37.16], [3.86, 0.27, 37.16], [3.86, 1.58, 35.11], [1.93, 3.0, 35.11], [1.93, 4.31, 33.06], [3.86, 0.27, 33.06], [3.86, 1.59, 31.03], [1.93, 3.0, 31.01], [1.93, 4.32, 28.97], [3.86, 0.27, 28.99], [3.86, 1.49, 26.91], [1.93, 2.92, 26.97], [0.0, 0.63, 48.6], [1.93, 3.97, 48.6]], "largest_force_eV_per_A": 0.032}, "notes_on_the_results": {"warnings": ["Alone, the slab of Ge has states deep in its gap, as a face that isn't fully reconstructed does. Its bare levels, the dipole and the work may therefore be far from a real surface's, and so may the line-up where the crystals hardly bond."]}, "run_times": ["structure search with the learned potential PET-MAD and D3 (44 atoms): 96 s on 16 vCPUs (AMD EPYC).", "r²SCAN+rVV10 potentials and edges of a bulk crystal in our DFT code, 2 runs (2 atoms): 3 to 12 s each on 16 vCPUs (AMD EPYC).", "HSE06 band edges of a bulk crystal in our DFT code, 2 runs (2 atoms): 4 s each on 16 vCPUs (AMD EPYC).", "r²SCAN+rVV10 relaxation of a slab in our DFT code, 3 runs (20 to 44 atoms): 16 to 91 s each on 16 vCPUs (AMD EPYC, Intel Xeon).", "r²SCAN+rVV10 single point of a slab in our DFT code, 3 runs (20 to 44 atoms): 6 to 24 s each on 16 vCPUs (AMD EPYC)."]}